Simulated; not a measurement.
{"series": "Selective deposition: AlCl₃ [aluminium trichloride] on a layer of each inhibitor on bare W(110)", "what_changes": "the inhibitor", "about": "These values are gathered from the members' own records, and the series may have further members that aren't given here. A pair of members is compared in the methods that have both. The methods disagree on it if two put it in opposite orders, each by more than any stated margin, and it's otherwise too close to tell if one is within that margin. Signs are counted likewise. A percentage is null where the mean size is within the margin. Agreement between methods doesn't show that they're right.", "quantities": [{"quantity": "the whole precursor's adsorption energy on the full layer, in eV", "methods_and_checks": ["Plane-wave PAW DFT on slabs in the DFT code. Learned potentials proposed the structures, r²SCAN+rVV10 converged them, and any other method is a single point on those. Energies have no zero-point terms. Each member has the fastest of its searched reactions, by transition-state theory at 250 °C and 10 Pa, so the sort can change along the series. A product can fall back until its by-product leaves, or until a further step uses it up, which is assumed to take a second. An H atom that splits off an arriving molecule on a metal is assumed not to return. The layer is one packing in a small periodic cell, on an ideal slab, and a missing molecule repeats in every cell. A real layer has a range of gaps, and boundaries and dirt, and can spread aside to make room. A co-reactant can also change it, as by hydrolysing a silane's remaining ligands. So these numbers don't say whether a real film grows. No barrier in a layer has been checked against a measurement. Forty cases on layers were searched again, from another seed and with twice the effort. In r²SCAN+rVV10, 76 bound states moved by 0.06 eV on average (5% of the binding), and three were lower by 0.2 to 0.9 eV. 126 reactions' tops moved by 0.15 eV (13% of their mean distance from the gas's level): 12 were lower by 0.2 to 1.3 eV, and 14 higher by 0.2 to 1.0. So the fastest rate at 250 °C moved over a hundredfold on 17 of 75 faces. Both searches share their potentials and their rules for sites, and can miss the same path. These are calculated steps on ideal slabs, and no forecast of whether or where a film grows, even where the methods agree. A rule that we built on such steps called 22 of 50 published cases of selective deposition rightly (44%), where always saying “no selectivity” gets 25."], "members": [{"member": "BuSH [butanethiol]", "r²SCAN+rVV10": -0.43, "rev-vdW-DF2": -0.36, "optB88-vdW": -0.49}, {"member": "SiMe₃(NMe₂) [(dimethylamino)trimethylsilane]", "r²SCAN+rVV10": -1.4, "rev-vdW-DF2": -1.26, "optB88-vdW": -1.53}, {"member": "aniline", "r²SCAN+rVV10": -1.88, "rev-vdW-DF2": -1.59, "optB88-vdW": -1.74}], "agreement": {"margin": 0.1, "all methods": {"on_each_member's_sign": {"agree": 3, "disagree": 0}, "on_each_pair's_order": {"agree": 3, "disagree": 0}}, "rev-vdW-DF2 against r²SCAN+rVV10": {"on_each_member's_sign": {"agree": 3, "disagree": 0}, "on_each_pair's_order": {"agree": 3, "disagree": 0}, "mean_difference": 0.167, "mean_absolute_difference_as_percent_of_the_mean_size": 13.5, "mean_absolute_difference_in_changes_between_members_as_percent_of_their_mean_size": 15.2}, "optB88-vdW against r²SCAN+rVV10": {"on_each_member's_sign": {"agree": 3, "disagree": 0}, "on_each_pair's_order": {"agree": 3, "disagree": 0}, "mean_difference": -0.0167, "mean_absolute_difference_as_percent_of_the_mean_size": 8.9, "mean_absolute_difference_in_changes_between_members_as_percent_of_their_mean_size": 18.6}}}, {"quantity": "the energy of the fastest reaction's top on the full layer, from the reactants, in eV", "methods_and_checks": ["Plane-wave PAW DFT on slabs in the DFT code. Learned potentials proposed the structures, r²SCAN+rVV10 converged them, and any other method is a single point on those. Energies have no zero-point terms. Each member has the fastest of its searched reactions, by transition-state theory at 250 °C and 10 Pa, so the sort can change along the series. A product can fall back until its by-product leaves, or until a further step uses it up, which is assumed to take a second. An H atom that splits off an arriving molecule on a metal is assumed not to return. The layer is one packing in a small periodic cell, on an ideal slab, and a missing molecule repeats in every cell. A real layer has a range of gaps, and boundaries and dirt, and can spread aside to make room. A co-reactant can also change it, as by hydrolysing a silane's remaining ligands. So these numbers don't say whether a real film grows. No barrier in a layer has been checked against a measurement. Forty cases on layers were searched again, from another seed and with twice the effort. In r²SCAN+rVV10, 76 bound states moved by 0.06 eV on average (5% of the binding), and three were lower by 0.2 to 0.9 eV. 126 reactions' tops moved by 0.15 eV (13% of their mean distance from the gas's level): 12 were lower by 0.2 to 1.3 eV, and 14 higher by 0.2 to 1.0. So the fastest rate at 250 °C moved over a hundredfold on 17 of 75 faces. Both searches share their potentials and their rules for sites, and can miss the same path. These are calculated steps on ideal slabs, and no forecast of whether or where a film grows, even where the methods agree. A rule that we built on such steps called 22 of 50 published cases of selective deposition rightly (44%), where always saying “no selectivity” gets 25."], "members": [{"member": "BuSH [butanethiol]", "note": "AlCl₃ → AlCl₂* + Cl*. Its top is a constrained structure, and no saddle. Somewhere on its path inhibitors have moved across the face, with no barrier calculated for that.", "r²SCAN+rVV10": 2.37, "rev-vdW-DF2": 2.65, "optB88-vdW": 2.53}, {"member": "SiMe₃(NMe₂) [(dimethylamino)trimethylsilane]", "note": "AlCl₃ → AlCl₂* + Cl*, where the product has changes beyond this equation (1 more Cl parted from the Al). Its top is a constrained structure, and no saddle. Somewhere on its path inhibitors have moved across the face, with no barrier calculated for that. Somewhere on its path other bonds changed too, or an inhibitor was pushed up.", "r²SCAN+rVV10": -0.68, "rev-vdW-DF2": -0.65, "optB88-vdW": -0.94}, {"member": "aniline", "note": "[C₆H₆N]* + AlCl₃ → Cl* + [C₆H₆N]AlCl₂*, where the inhibitor's group is in square brackets.", "r²SCAN+rVV10": -0.59, "rev-vdW-DF2": -0.44, "optB88-vdW": -0.45}], "agreement": {"margin": 0.1, "all methods": {"on_each_member's_sign": {"agree": 3, "disagree": 0}, "on_each_pair's_order": {"agree": 2, "disagree": 0, "too_close_to_tell": 1}}, "rev-vdW-DF2 against r²SCAN+rVV10": {"on_each_member's_sign": {"agree": 3, "disagree": 0}, "on_each_pair's_order": {"agree": 2, "disagree": 0, "too_close_to_tell": 1}, "mean_difference": 0.153, "mean_absolute_difference_as_percent_of_the_mean_size": 12.6, "mean_absolute_difference_in_changes_between_members_as_percent_of_their_mean_size": 8.2}, "optB88-vdW against r²SCAN+rVV10": {"on_each_member's_sign": {"agree": 3, "disagree": 0}, "on_each_pair's_order": {"agree": 2, "disagree": 0, "too_close_to_tell": 1}, "mean_difference": 0.0133, "mean_absolute_difference_as_percent_of_the_mean_size": 15.4, "mean_absolute_difference_in_changes_between_members_as_percent_of_their_mean_size": 13.8}}}, {"quantity": "the whole precursor's adsorption energy on the layer with one molecule missing, in eV", "methods_and_checks": ["Plane-wave PAW DFT on slabs in the DFT code. Learned potentials proposed the structures, r²SCAN+rVV10 converged them, and any other method is a single point on those. Energies have no zero-point terms. Each member has the fastest of its searched reactions, by transition-state theory at 250 °C and 10 Pa, so the sort can change along the series. A product can fall back until its by-product leaves, or until a further step uses it up, which is assumed to take a second. An H atom that splits off an arriving molecule on a metal is assumed not to return. The layer is one packing in a small periodic cell, on an ideal slab, and a missing molecule repeats in every cell. A real layer has a range of gaps, and boundaries and dirt, and can spread aside to make room. A co-reactant can also change it, as by hydrolysing a silane's remaining ligands. So these numbers don't say whether a real film grows. No barrier in a layer has been checked against a measurement. Forty cases on layers were searched again, from another seed and with twice the effort. In r²SCAN+rVV10, 76 bound states moved by 0.06 eV on average (5% of the binding), and three were lower by 0.2 to 0.9 eV. 126 reactions' tops moved by 0.15 eV (13% of their mean distance from the gas's level): 12 were lower by 0.2 to 1.3 eV, and 14 higher by 0.2 to 1.0. So the fastest rate at 250 °C moved over a hundredfold on 17 of 75 faces. Both searches share their potentials and their rules for sites, and can miss the same path. These are calculated steps on ideal slabs, and no forecast of whether or where a film grows, even where the methods agree. A rule that we built on such steps called 22 of 50 published cases of selective deposition rightly (44%), where always saying “no selectivity” gets 25."], "members": [{"member": "BuSH [butanethiol]", "note": "It binds more strongly beyond a barrier to its entry.", "r²SCAN+rVV10": -0.53, "rev-vdW-DF2": -0.41, "optB88-vdW": -0.57}, {"member": "SiMe₃(NMe₂) [(dimethylamino)trimethylsilane]", "r²SCAN+rVV10": -3.12, "rev-vdW-DF2": -2.86, "optB88-vdW": -2.9}, {"member": "aniline", "r²SCAN+rVV10": -3.33, "rev-vdW-DF2": -3.07, "optB88-vdW": -3.1}], "agreement": {"margin": 0.1, "all methods": {"on_each_member's_sign": {"agree": 3, "disagree": 0}, "on_each_pair's_order": {"agree": 3, "disagree": 0}}, "rev-vdW-DF2 against r²SCAN+rVV10": {"on_each_member's_sign": {"agree": 3, "disagree": 0}, "on_each_pair's_order": {"agree": 3, "disagree": 0}, "mean_difference": 0.213, "mean_absolute_difference_as_percent_of_the_mean_size": 9.2, "mean_absolute_difference_in_changes_between_members_as_percent_of_their_mean_size": 5.0}, "optB88-vdW against r²SCAN+rVV10": {"on_each_member's_sign": {"agree": 3, "disagree": 0}, "on_each_pair's_order": {"agree": 3, "disagree": 0}, "mean_difference": 0.137, "mean_absolute_difference_as_percent_of_the_mean_size": 7.0, "mean_absolute_difference_in_changes_between_members_as_percent_of_their_mean_size": 9.6}}}, {"quantity": "the energy of the fastest reaction's top on the layer with one molecule missing, from the reactants, in eV", "methods_and_checks": ["Plane-wave PAW DFT on slabs in the DFT code. Learned potentials proposed the structures, r²SCAN+rVV10 converged them, and any other method is a single point on those. Energies have no zero-point terms. Each member has the fastest of its searched reactions, by transition-state theory at 250 °C and 10 Pa, so the sort can change along the series. A product can fall back until its by-product leaves, or until a further step uses it up, which is assumed to take a second. An H atom that splits off an arriving molecule on a metal is assumed not to return. The layer is one packing in a small periodic cell, on an ideal slab, and a missing molecule repeats in every cell. A real layer has a range of gaps, and boundaries and dirt, and can spread aside to make room. A co-reactant can also change it, as by hydrolysing a silane's remaining ligands. So these numbers don't say whether a real film grows. No barrier in a layer has been checked against a measurement. Forty cases on layers were searched again, from another seed and with twice the effort. In r²SCAN+rVV10, 76 bound states moved by 0.06 eV on average (5% of the binding), and three were lower by 0.2 to 0.9 eV. 126 reactions' tops moved by 0.15 eV (13% of their mean distance from the gas's level): 12 were lower by 0.2 to 1.3 eV, and 14 higher by 0.2 to 1.0. So the fastest rate at 250 °C moved over a hundredfold on 17 of 75 faces. Both searches share their potentials and their rules for sites, and can miss the same path. These are calculated steps on ideal slabs, and no forecast of whether or where a film grows, even where the methods agree. A rule that we built on such steps called 22 of 50 published cases of selective deposition rightly (44%), where always saying “no selectivity” gets 25."], "members": [{"member": "BuSH [butanethiol]", "note": "[C₄H₉S]* + AlCl₃ → Cl* + [C₄H₉S]AlCl₂*, where the inhibitor's group is in square brackets, and the product has changes beyond this equation (with all the products on the surface, 1 more Cl parted from the Al). Its top is a constrained structure, and no saddle. Somewhere on its path other bonds changed too, or an inhibitor was pushed up.", "r²SCAN+rVV10": -0.04, "rev-vdW-DF2": 0.15, "optB88-vdW": -0.1}, {"member": "SiMe₃(NMe₂) [(dimethylamino)trimethylsilane]", "note": "AlCl₃ → its products* (Al–Cl parted). It's taken to have no barrier, which DFT didn't test."}, {"member": "aniline", "note": "AlCl₃ → AlCl₂* + Cl*.", "r²SCAN+rVV10": -3.22, "rev-vdW-DF2": -2.96, "optB88-vdW": -2.97}], "agreement": {"margin": 0.1, "all methods": {"on_each_member's_sign": {"agree": 1, "disagree": 0, "too_close_to_tell": 1}, "on_each_pair's_order": {"agree": 1, "disagree": 0}}, "rev-vdW-DF2 against r²SCAN+rVV10": {"on_each_member's_sign": {"agree": 1, "disagree": 0, "too_close_to_tell": 1}, "on_each_pair's_order": {"agree": 1, "disagree": 0}, "mean_difference": 0.225, "mean_absolute_difference_as_percent_of_the_mean_size": 13.8, "mean_absolute_difference_in_changes_between_members_as_percent_of_their_mean_size": 2.2}, "optB88-vdW against r²SCAN+rVV10": {"on_each_member's_sign": {"agree": 1, "disagree": 0, "too_close_to_tell": 1}, "on_each_pair's_order": {"agree": 1, "disagree": 0}, "mean_difference": 0.095, "mean_absolute_difference_as_percent_of_the_mean_size": 9.5, "mean_absolute_difference_in_changes_between_members_as_percent_of_their_mean_size": 9.7}}}]}